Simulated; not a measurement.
{"formula": "Hf2Cu7", "space_group": "C2/m", "property": "orbital make-up of the electronic states", "method": {"name": "r²SCAN, with Löwdin's projections of the states", "program": "our DFT code", "known_error": "In our tests on 61 crystals, our DFT code and VASP agreed within 0.05 eV on a centre and 1 point on a share nine times in ten, but another choice of orbitals often changes a share by 10 to 60% of itself, and typically moves a centre by 0.1 eV, or by 0.3 for an early metal's d and 0.7 for a metal's p."}, "notes": ["Our DFT code projects the states on free atoms' orbitals, made orthogonal by Löwdin's method, and our own script averages over energy, so counts and shares are approximate.", "A shell's centre is the mean energy of the middle 80% of its filled states, over all its element's atoms, and its marks are the means around their 10% and 90% points. Its count includes its share of the bonds, so a formally empty shell has one too.", "Energies are from the Fermi level, and states are counted down to −12 eV, or −17 for Hf 5d. A shell may have gaps between its marks, so its centre is a mean and needn't be a level. Weight in a distant band can pull a mark far out, and the centre too.", "Densities of states are of both spins, and are converged to about 5%, except beside narrow peaks and in dips. Those at the Fermi level are averaged over about 0.1 eV, so beside a steep edge they take in its tail.", "The rest of the states lies in shells that aren't named, such as most elements' outer s, or in no orbital, as between the atoms. Most metals' empty p shells aren't projected on, so their neighbours' counts and shares take in part of that weight.", "These states are calculated without spin–orbit coupling, which would split Hf 5d."], "values": {"filled_shells": {"Hf 5d": {"electrons_per_atom": 3.3, "centre_eV": -2.6, "lower_mark_eV": -5.5, "upper_mark_eV": -0.2}, "Cu 3d": {"electrons_per_atom": 9.7, "centre_eV": -3.41, "lower_mark_eV": -4.7, "upper_mark_eV": -2.2}}, "states_at_the_fermi_level_per_eV_per_atom": 0.56, "mean_states_per_eV_per_atom_in_ranges_from_the_fermi_level": {"−1.5 to 0 eV": 0.5, "−0.3 to 0 eV": 0.66, "0 to 0.3 eV": 0.46, "0 to 1.5 eV": 0.43}, "shares_at_the_fermi_level_percent": {"Hf 5d": 47, "Cu 3d": 20, "the rest": 33}, "states_at_the_fermi_level_per_eV_per_atom_of_its_element": {"Hf 5d": 1.17, "Cu 3d": 0.14}}, "structure": {"cell": {"a": 4.736, "b": 8.302, "c": 6.462, "beta": 106.84}, "sites": [["Hf", "4i", 0.3929, 0, 0.7342], ["Cu", "2a", 0, 0, 0], ["Cu", "4e", 0.25, 0.25, 0], ["Cu", "8j", 0.1372, 0.1618, 0.3493]], "relaxed_in": "r²SCAN", "starting_structure": "a guess, made by putting other elements into another crystal's structure, and relaxing or resizing it with learned potentials"}, "ground_state": {"method": "r²SCAN", "program": "our DFT code", "energy_above_hull_meV_per_atom": 0, "magnetic_order": "none"}, "notes_on_the_results": {"notes": ["Within 1.5 eV of the Fermi level the density of states, per eV and atom and averaged over about 0.1 eV, is highest (0.73) at the upper end of that range. Within 1.5 eV of the Fermi level it is lowest (0.34) at +0.65 eV."]}, "run_times": {"this_property": ["Our DFT code, r²SCAN single point with density of states (9 atoms, 486 k-points, 3,179-point k-mesh for the density of states): 60 s on 16 vCPUs (AMD EPYC)."]}}